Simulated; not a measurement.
{"property": "how strain changes a point defect's energies", "host": "bixbyite In2O3", "formula": "In2O3", "defect": "Mg on a site of In paired with Ti on a site of In", "symbol": "Mg_In–Ti_In", "method": "Plane-wave PAW DFT, in a supercell of 160 sites with one k-point away from Γ, Gaussian smearing of 0.01 eV and no symmetry, at 0 K and without vibrations, dispersion or spin–orbit coupling. Each charge starts from its own lowest site, structure and spin, which a search of many sites, rebonded shapes and random moves had found in r²SCAN and HSE06, without strain and with an older build. HSE06 relaxed the atoms to 0.005 eV/Å without strain, and to 0.01 at each strain of the series. DD-r²SCAN and r²SCAN each moved the atoms again, without strain. Each method has its own lattice and elastic constants, and its cutoff's middle is 510 eV in HSE06, 570 eV in DD-r²SCAN and 570 eV in r²SCAN. DD-r²SCAN is a dielectric-dependent global hybrid on r²SCAN, whose 23.2% of exact exchange is the inverse of r²SCAN's optical permittivity. Each relaxed cell was searched for lower electronic states. A strained one starts from the unstrained structure and magnetic order, so another form may come lower under strain. Dipoles come from the stress less the perfect supercell's, averaged over the defect's own symmetry.", "known_error": "Against measurements, and as a share of their mean size, HSE06 missed the volumes of 12 dopants in Si, Ge, GaAs and diamond by 20% on average, the pressure shifts of 16 levels in Si, Ge, GaAs and InP by 19%, and the traceless dipoles of 6 defects in Si and diamond by 26%, with every clear sign right. Most of those levels' shifts are largely the band's own. No other host was checked, and so no oxide or nitride.", "definitions": "Strain and stress are positive in tension. The conventional cell's a lies along x and its b in the plane of x and y, and tensors are listed as xx, yy, zz, yz, xz and xy. The elastic dipole is minus the formation energy's slope in the strain, with the atoms' chemical potentials fixed. The relaxation volume is that energy's slope in the pressure, where 1 Å³ is 6.24 meV/GPa. It's the crystal's change of volume at a fixed number of sites. An atom's listed neighbours are only its nearest, and may leave out bonds that are over about a tenth longer. Under biaxial strain the crystal is a film on the named plane with a free face, and under uniaxial stress a bar along the named direction with free sides, both by linear elasticity. Slopes are for the printed orientation under each equivalent plane or direction. The series takes at each sign the one that lowers the energy most, as if the defect could turn. The values hold only for the printed form and its copies under the host's symmetry. Any form on an unlike site or along an unlike bond wasn't strained, though it can lie close in energy and have slopes of the other sign.", "notes": ["By the search it can also take the charge +1 and +2, at which it wasn't strained."], "host_crystal": {"space_group": "Ia-3", "a_b_c_Å": {"HSE06": [10.139, 10.139, 10.139], "DD-r²SCAN": [10.079, 10.079, 10.079], "r²SCAN": [10.157, 10.157, 10.157]}, "volume_per_atom_Å3": {"HSE06": 13.03, "DD-r²SCAN": 12.8, "r²SCAN": 13.1}, "bulk_modulus_GPa": {"HSE06": 171, "DD-r²SCAN": 186, "r²SCAN": 169}, "elastic_constants_in_HSE06_GPa": {"C11": 260, "C12": 127, "C44": 67}, "band_gap_eV": {"HSE06": 2.64, "DD-r²SCAN": 3.67, "r²SCAN": 1.67}, "gap_under_pressure_meV_per_GPa": {"HSE06": 37.1, "DD-r²SCAN": 35.6, "r²SCAN": 33.7}}, "states": [{"charge": 0, "net_spin_μB": 0, "structure_in_HSE06": {"point_group_within_0.1_Å": "1", "in_words": "One Ti has 6 O at 1.88 to 2.16 Å, and lies on a site of In, which in the perfect crystal has 6 neighbours at a mean 2.19 Å. One Mg has 5 O at 2.11 to 2.16 Å and 1 O at 2.37 Å, and lies on a site of In, which in the perfect crystal has 6 neighbours at a mean 2.18 Å.", "nearest_atoms_Å": ["Ti -0.02 -1.10 -1.23", "Mg 0.02 1.10 1.23", "O -1.24 -0.54 0.08", "O 0.84 -2.55 -0.29", "O -0.89 -2.54 -2.32", "O 1.29 0.06 -0.17", "O 1.21 -0.46 -2.74", "O 1.32 2.47 2.17", "O 0.92 -0.25 2.61", "O -0.96 2.36 -0.17", "O -1.41 2.00 2.56", "O -1.36 0.07 -2.45"]}, "Bader_charges_and_volumes_in_HSE06": "Ti +2.42 e and 7.3 Å³; Mg +1.76 e and 5.1 Å³; the perfect host's In +1.97 e and 12.1 Å³; the perfect host's O -1.32 e and 13.6 Å³", "elastic_dipole_eV": {"HSE06": [-13.3, -13.5, -12.6, -0.2, -0.3, 0.5], "DD-r²SCAN": [-13.9, -14.2, -13.1, -0.2, -0.5, 0.6], "r²SCAN": [-13.4, -13.6, -12.7, -0.2, -0.3, 0.5]}, "relaxation_volume_Å3": {"HSE06": -12.3, "DD-r²SCAN": -11.8, "r²SCAN": -12.5}, "slopes_of_the_formation_energy": {"meV_per_%_of_biaxial_strain": {"(0 0 1)": {"HSE06": 145, "DD-r²SCAN": 148, "r²SCAN": 143}, "(0 1 0)": {"HSE06": 127, "DD-r²SCAN": 127, "r²SCAN": 125}, "(1 0 0)": {"HSE06": 131, "DD-r²SCAN": 133, "r²SCAN": 129}}, "meV_per_%_of_strain_under_uniaxial_stress": {"[1 1 0], [0 1 -1]": {"HSE06": 42, "DD-r²SCAN": 43, "r²SCAN": 42}, "[1 -1 0]": {"HSE06": 56, "DD-r²SCAN": 59, "r²SCAN": 55}, "[1 0 -1]": {"HSE06": 39, "DD-r²SCAN": 37, "r²SCAN": 39}, "[1 0 1], [0 1 1]": {"HSE06": 47, "DD-r²SCAN": 50, "r²SCAN": 47}}}}], "agreement_of_the_methods": "Each of the defect's volumes and slopes has 3 methods. Of the 8 that aren't close to zero, they agree on every sign, and their range is a median 4% of the largest size.", "series_in_HSE06": {"hydrostatic_pressure": {"volume_change_%": [-1.5, 0.0, 1.5], "pressure_GPa": [2.66, 0.0, -2.47], "band_gap_eV": [2.734, 2.637, 2.543], "charge_0": {"change_in_formation_energy_meV": [-204, 0, 190], "mean_distance_from_Ti_to_its_5_nearest_O_Å": [1.976, 1.983, 1.99], "mean_distance_from_Mg_to_its_5_nearest_O_Å": [2.121, 2.135, 2.148]}}, "biaxial_strain_on_(0 0 1)_unless_another_is_named": {"strain_%": [-2.0, -1.0, 0.0, 1.0, 2.0], "stress_GPa": [-5.54, -2.7, 0.0, 2.56, 4.99], "volume_change_per_unit_strain": 1.02, "band_gap_eV": [2.72, 2.685, 2.637, 2.558, 2.467], "charge_0": {"plane": ["(0 0 1)", "(0 0 1)", null, "(0 1 0)", "(0 1 0)"], "change_in_formation_energy_meV": [-306, -149, 0, 122, 234], "mean_distance_from_Ti_to_its_5_nearest_O_Å": [1.971, 1.977, 1.983, 1.986, 1.989], "mean_distance_from_Mg_to_its_5_nearest_O_Å": [2.111, 2.123, 2.135, 2.138, 2.141]}}, "uniaxial_stress_along_[1 1 0]_unless_another_is_named": {"strain_%": [-1.0, 0.0, 1.0], "stress_GPa": [-1.81, 0.0, 1.74], "volume_change_per_unit_strain": 0.35, "band_gap_eV": [2.654, 2.637, 2.612], "charge_0": {"direction": ["[1 -1 0]", null, "[1 0 -1]"], "change_in_formation_energy_meV": [-58, 0, 37], "mean_distance_from_Ti_to_its_5_nearest_O_Å": [1.982, 1.983, 1.987], "mean_distance_from_Mg_to_its_5_nearest_O_Å": [2.127, 2.135, 2.137]}}}, "run_times": ["HSE06 relaxation and search for lower states of the perfect supercell, in the DFT code (160 atoms): 33 s on one H200.", "HSE06 relaxation and search for lower states, in the DFT code (160 atoms): 36 s on one H100.", "HSE06 relaxations and searches for lower states under strain of the perfect supercell, in the DFT code (160 atoms): 53 s on one H100.", "HSE06 relaxations and searches for lower states under strain of the perfect supercell, in the DFT code, 4 runs (160 atoms): 68 to 116 s each on one H200.", "HSE06 relaxations and searches for lower states under strain, in the DFT code (160 atoms): 215 s on one H100.", "DD-r²SCAN relaxation and search for lower states of the perfect supercell, in the DFT code (160 atoms): 50 s on one H100.", "DD-r²SCAN relaxation and search for lower states, in the DFT code (160 atoms): 48 s on one H100.", "r²SCAN relaxation and search for lower states of the perfect supercell, in the DFT code (160 atoms): 91 s on 16 vCPUs (AMD EPYC).", "r²SCAN relaxation and search for lower states, in the DFT code (160 atoms): 184 s on 16 vCPUs (Intel Xeon 6975P-C)."]}